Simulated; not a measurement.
{"material": "I4/m Ti₄O₅(101) on C2/m As₂Te₃(100)", "family": "metals on semiconductors and insulators", "design": {"substrate": "As2Te3", "film": "Ti4O5", "fit": 1}, "method": "One abrupt interface between two stoichiometric slabs in vacuum, at 0 K, with the film strained to the substrate. Indices are on the axes of each space group's standard setting. Each crystal was relaxed beforehand in r²SCAN+rVV10 in VASP. The learned potential PET-MAD ranked its faces and endings, and with D3 chose the arrangement, and but for magnetic metals and some other magnets set the film's thinning and inner displacements and each slab's far face, which DFT holds as they are. r²SCAN+rVV10 in our DFT code (PAW, 480 eV, dipole correction) relaxed up to 6 Å on each side of the interface, and the same atoms of each slab alone, for up to three pairs of endings. The values are those of the pair with the highest work of separation less the cost of its two cuts, which is the potential's less what the bare slabs gain in DFT. Band edges are those of the unstrained bulk crystals in HSE06, plus any spin–orbit shift from r²SCAN in VASP, lined up by the atoms' potentials in each slab's middle, and followed to the interface along any field there.", "check_against_measurements": {"summary": "The barriers were compared with published measurements on 249 pairs, whatever face was measured and with a pair's two barriers related by its measured gap, and were 0.45 eV off for electrons and 0.53 for holes (root mean square), with the largest misses on wide gaps. Their differences between two substrates under one metal beat predicting none, though for electrons only narrowly without the gaps of over 5 eV, but those between two metals on one substrate didn't: they were 0.44 eV off against 0.38, though 70% of those measured at 0.2 eV or more had the right sign. The works were compared with those of 62 pairs, mostly from liquid drops on ceramics or glass and then raised by 28% (the median by which the solid metals' calculated surface energies exceed their liquids' measured surface tensions), and were 0.76 J/m² too high on average, most of all on nitrides, SiC and diamond, and their differences were worse than predicting none (1.04 against 0.54 J/m²). The dipole is unchecked. Where two metals' barriers were calculated to differ by 0.65 eV or more, the measured difference was typically a third of that, so a ranking of metals is the calculation's, and may not hold in real contacts. The 25 electron barriers that were calculated at 0.6 eV or less, with 1.5 eV or more for holes, were 0.5 eV too low on average. About a fifth of the library was added after this comparison: most of its magnets, ordered alloys and semimetals, every crystal of over 24 atoms, and those with Pr, Nd or a noble gas. Eleven electron barriers with those metals, seven of them Cr's, were then 0.77 eV off, or 0.43 without Cr on BN, which was 2.2 eV too low. Three more were stopped unfinished.", "properties": {"electron barrier": {"bar": "missed, with an error in a change of substrate of 0.63 eV, against a bar of 0.40 and 1.31 for predicting no change", "least_change_taken_as_resolved": "0.65 eV"}, "hole barrier": {"bar": "missed, with an error in a change of substrate of 0.80 eV, against a bar of 0.40 and 1.71 for predicting no change", "least_change_taken_as_resolved": "0.8 eV"}}, "failed": {"a barrier's change between two metals on one substrate": "an error of 0.44 eV, against a bar of 0.40 and 0.38 for predicting no change", "work of separation": "an error in a change of 1.04 J/m², against a bar of 0.45 and 0.54 for predicting no change"}}, "known_limit": "Against measurements of liquid metals on crystals with a gap, this method's works of separation did worse than predicting no change. They are those of ideal, clean faces, and can be many times the measured ones, above all on diamond, SiC and nitrides. Our DFT code often warns that a k-mesh, which is shifted off Γ, lacks the crystal's symmetry. For 107 bulk crystals with that warning, the HSE06 gaps were within 0.1 eV of VASP's. Its effect on the slabs is untested.", "warnings": ["Spin–orbit coupling may close or invert As₂Te₃'s gap, which these edges don't allow for, so they may be out by a few tenths of an eV.", "Nothing tests how far the two crystals would react in time, or whether this interface could be grown. Other faces, endings or oxygen contents can give very different values."], "caution": "Some of these results are doubtful; see the notes after them.", "substrate": {"formula": "As2Te3", "space_group": "C2/m", "lattice_lengths_A": [14.653, 4.022, 10.022], "face": "(100)", "cells_in_the_ending": 1, "outer_planes_before_relaxing": "Te, AsTe at 1.3 Å, AsTe at 2.6 Å", "on_the_relaxed_bare_face": "each element's outermost atom lies at a depth of 0.0 Å for Te and 1.2 Å for As", "hse06_gap_eV": 0.67, "r2scan_rvv10_gap_without_spin_orbit_coupling_eV": 0.57, "spin_orbit_coupling_included": true, "bare_ionisation_energy_eV": 4.88, "bare_electron_affinity_eV": 4.22}, "film": {"formula": "Ti4O5", "space_group": "I4/m", "lattice_lengths_A": [6.59, 6.59, 4.143], "face": "(101)", "cells_in_the_ending": 1, "outer_planes_before_relaxing": "Ti, TiO at 0.5 Å, O at 1.0 Å, TiO at 1.5 Å", "on_the_relaxed_bare_face": "each element's outermost atom lies at a depth of 0.0 Å for O and 0.0 Å for Ti", "note": "The lattice lengths are the unstrained crystal's, and the bare levels the strained film's.", "bare_work_function_eV": 3.45}, "fit": "3 cells of Ti₄O₅(101) on 2 of As₂Te₃(100), with [10-1] along [010], in 80.6 Å² and 188 atoms; the film is strained by +3.3% and +1.4% in the plane and −2.1% along its normal", "values": {"electron_barrier_eV": 0.45, "hole_barrier_eV": 0.21, "work_of_separation_J_per_m2": 2.45, "shortest_distance_across_A": 2.46, "interface_dipole_eV": -1.22}, "standard_errors": {}, "definitions": {"electron_barrier_eV": "The substrate's conduction edge less the Fermi level.", "hole_barrier_eV": "The Fermi level less the substrate's valence edge.", "work_of_separation_J_per_m2": "The energy to part the interface into two relaxed slabs, with the film still strained.", "shortest_distance_across_A": "The shortest distance between an atom of the substrate and one of the film.", "interface_dipole_eV": "How far joining raises the film's levels against the substrate's, from where a common vacuum level puts them."}, "search": ["the learned potential PET-MAD, with D3's dispersion, relaxed 48 placings of 3 pairs of endings, and has a work of separation of 2.65 J/m² for this one", "As₂Te₃ ends, before relaxing and in one cell of its face, in Te, AsTe at 1.3 Å, AsTe at 2.6 Å", "Ti₄O₅ ends, before relaxing and in one cell of its face, in Ti, TiO at 0.5 Å, O at 1.0 Å, TiO at 1.5 Å"], "other_endings": ["in the same DFT with Ti₄O₅ ending in O, Ti at 0.4 Å, TiO at 0.9 Å, O at 1.4 Å, which ranks 0.99 J/m² behind: electron barrier 0.65 eV, hole barrier 0.01 eV, dipole −1.67 eV and work of separation 1.40 J/m², with a bare work function of 3.20 eV for Ti₄O₅ and Ti–As nearest across (its joined cell's furthest atom, of As, moved 2.83 Å; less sure, for charge in r²SCAN's own bands, a rearranged joined cell and the start of a reaction or of mixing)"], "bonding": "shortest distance across 2.46 Å (Ti–As, the film's atom first); contacts within 1.17 times their covalent radii and 0.7 Å of both atoms' shortest: Ti–As 6.2 per nm² at 2.46–2.69 Å, Ti–Te 13.6 per nm² at 2.69–3.04 Å", "structure": {"cell_A": [[-8.043, 0.0, 0.0], [-4.022, -10.022, 0.0], [0.0, 0.0, 56.0]], "symbols": "Te As Te As Te Te As Te As Te Te As Te As Te Te As Te As Te Te As Te As Te Te As Te As Te Te As Te As Te Te As Te As Te Te As Te As Te Te As Te As Te Te As Te As Te Te As Te As Te Te As Te As Te Te As Te As Te Te As Te As Te Te As Te As Te O O Ti O Ti O Ti O Ti O O Ti O Ti O Ti O Ti O O Ti O Ti O Ti O Ti O O Ti O Ti O Ti O Ti O O Ti O Ti O Ti O Ti O O Ti O Ti O Ti O Ti O O Ti O Ti O Ti O Ti O O Ti O Ti O Ti O Ti O O Ti O Ti O Ti O Ti O O Ti O Ti O Ti O Ti O O Ti O Ti O Ti O Ti O O Ti O Ti O Ti O Ti", "substrate_atoms": 80, "positions_from_the_learned_potential_A": [[-6.03, -4.89, 6.55], [-8.04, -3.52, 7.75], [-4.03, -8.19, 7.96], [-6.04, -6.54, 9.09], [-6.04, -1.24, 9.4], [-4.02, -4.66, 10.11], [-8.05, -9.42, 10.42], [-6.04, -7.76, 11.54], [-6.03, -2.47, 11.72], [-8.04, -1.06, 12.93], [-4.02, -5.41, 13.92], [-6.03, -4.0, 15.12], [-6.03, -8.72, 15.3], [-4.02, -7.07, 16.41], [-4.02, -1.84, 16.68], [-6.03, -5.22, 17.47], [-6.03, -10.01, 17.74], [-4.02, -8.36, 18.85], [-4.02, -3.06, 19.02], [-6.03, -1.66, 20.23], [-6.03, -6.0, 21.22], [-8.04, -4.59, 22.43], [-4.02, -9.32, 22.6], [-6.03, -7.67, 23.71], [-6.03, -2.43, 23.98], [-4.02, -5.81, 24.77], [-8.04, -0.58, 25.04], [-6.03, -8.95, 26.15], [-6.03, -3.65, 26.32], [-8.04, -2.25, 27.53], [-4.02, -6.59, 28.52], [-5.96, -5.46, 29.84], [-5.91, -9.98, 29.68], [-3.82, -8.38, 31.13], [-4.09, -3.13, 31.16], [-5.88, -6.66, 32.35], [-7.24, -0.25, 32.74], [-5.12, -9.08, 35.16], [-3.74, -5.49, 33.57], [-5.23, -2.81, 35.08], [-2.01, -4.89, 6.55], [-4.02, -3.52, 7.75], [-8.05, -8.19, 7.96], [-10.06, -6.54, 9.09], [-2.02, -1.24, 9.4], [-8.05, -4.66, 10.11], [-4.03, -9.42, 10.42], [-10.06, -7.76, 11.54], [-2.01, -2.47, 11.72], [-4.02, -1.06, 12.93], [-8.04, -5.41, 13.92], [-2.01, -4.0, 15.12], [-10.05, -8.72, 15.3], [-8.04, -7.07, 16.41], [-8.04, -1.84, 16.68], [-10.05, -5.22, 17.47], [-10.05, -10.01, 17.74], [-8.04, -8.36, 18.85], [-8.04, -3.06, 19.02], [-2.01, -1.66, 20.23], [-10.05, -6.0, 21.22], [-4.02, -4.59, 22.43], [-8.04, -9.32, 22.6], [-10.05, -7.67, 23.71], [-2.01, -2.43, 23.98], [-8.04, -5.81, 24.77], [-4.02, -0.58, 25.04], [-10.05, -8.95, 26.15], [-2.01, -3.65, 26.32], [-4.02, -2.25, 27.53], [-8.04, -6.59, 28.52], [-2.26, -4.71, 29.96], [-5.96, -0.23, 30.3], [-7.89, -8.46, 30.48], [-8.17, -3.12, 31.24], [-9.94, -6.41, 31.98], [-2.1, -1.56, 31.92], [-9.58, -9.09, 34.42], [-8.89, -6.08, 35.39], [-1.79, -3.1, 34.55], [-6.17, -2.6, 49.45], [-7.32, -0.15, 48.8], [-7.65, -2.12, 48.47], [-4.37, -0.68, 48.22], [-4.83, -2.65, 48.22], [-1.38, -1.36, 47.7], [-10.09, -9.91, 47.18], [-6.49, -2.03, 46.94], [-7.04, -4.1, 46.64], [-3.87, -9.31, 46.3], [-4.73, -0.03, 45.56], [-5.53, -1.93, 45.17], [-6.06, -3.97, 44.81], [-10.56, -9.42, 44.71], [-7.15, -1.31, 44.21], [-7.76, -3.22, 43.72], [-4.23, -1.99, 43.6], [-0.7, -0.67, 43.21], [-9.57, -9.26, 42.85], [-6.46, -3.37, 42.13], [-11.32, -8.62, 41.78], [-7.79, -0.62, 41.39], [-8.26, -2.75, 41.26], [-4.9, -1.32, 40.77], [-5.45, -3.22, 40.35], [-9.99, -8.64, 40.19], [-6.5, -0.62, 39.72], [-7.21, -2.56, 39.44], [-4.22, -10.0, 38.69], [-1.03, -1.91, 38.3], [-5.45, -0.71, 37.98], [-5.99, -2.71, 37.69], [-2.65, -1.29, 37.39], [-11.16, -9.87, 36.91], [-7.71, -1.9, 36.89], [-4.25, -0.61, 36.4], [-10.19, -5.94, 49.45], [-3.29, -3.5, 48.8], [-3.63, -5.46, 48.47], [-8.39, -4.02, 48.22], [-8.85, -5.99, 48.22], [-5.4, -4.7, 47.7], [-2.05, -3.23, 47.18], [-2.47, -5.37, 46.94], [-3.02, -7.44, 46.64], [-3.87, -2.63, 46.3], [-8.75, -3.38, 45.56], [-9.56, -5.27, 45.17], [-10.08, -7.31, 44.81], [-2.52, -2.73, 44.71], [-3.13, -4.65, 44.21], [-3.74, -6.56, 43.72], [-8.25, -5.33, 43.6], [-4.72, -4.01, 43.21], [-1.53, -2.58, 42.85], [-10.49, -6.71, 42.13], [-3.28, -1.94, 41.78], [-3.75, -3.98, 41.39], [-4.25, -6.08, 41.27], [-8.89, -4.63, 40.78], [-9.51, -6.5, 40.36], [-1.92, -2.0, 40.17], [-2.47, -4.04, 39.75], [-3.25, -5.96, 39.43], [-4.28, -3.47, 38.67], [-4.99, -5.48, 38.3], [-9.49, -3.94, 37.98], [-9.98, -6.0, 37.76], [-6.59, -4.74, 37.42], [-3.2, -3.26, 36.87], [-3.66, -5.4, 36.79], [-8.17, -3.88, 36.48], [-6.17, -9.28, 49.45], [-7.32, -6.84, 48.8], [-7.65, -8.8, 48.47], [-4.37, -7.36, 48.22], [-4.83, -9.34, 48.22], [-9.42, -8.04, 47.7], [-6.07, -6.57, 47.18], [-6.49, -8.71, 46.94], [-3.02, -0.76, 46.64], [-7.89, -5.97, 46.3], [-4.73, -6.72, 45.56], [-5.53, -8.61, 45.17], [-2.04, -0.63, 44.81], [-6.54, -6.08, 44.71], [-7.15, -7.99, 44.21], [-7.76, -9.91, 43.72], [-4.23, -8.67, 43.6], [-8.74, -7.36, 43.21], [-5.55, -5.92, 42.85], [-2.44, -0.03, 42.13], [-7.3, -5.28, 41.78], [-7.82, -7.31, 41.41], [-8.29, -9.45, 41.26], [-4.87, -8.0, 40.82], [-5.47, -9.89, 40.32], [-5.93, -5.34, 40.16], [-6.47, -7.4, 39.84], [-7.28, -9.3, 39.47], [-8.28, -6.75, 38.75], [-9.07, -8.76, 38.37], [-5.52, -7.36, 38.04], [-6.01, -9.34, 37.81], [-10.58, -7.95, 37.38], [-7.25, -6.69, 37.09], [-7.74, -8.69, 36.91], [-3.25, -7.07, 35.69]], "relaxed_positions_A": [[-6.03, -4.89, 6.55], [-8.04, -3.52, 7.75], [-4.03, -8.19, 7.96], [-6.04, -6.54, 9.09], [-6.04, -1.24, 9.4], [-4.02, -4.66, 10.11], [-8.05, -9.42, 10.42], [-6.04, -7.76, 11.54], [-6.03, -2.47, 11.72], [-8.04, -1.06, 12.93], [-4.02, -5.41, 13.92], [-6.03, -4.0, 15.12], [-6.03, -8.72, 15.3], [-4.02, -7.07, 16.41], [-4.02, -1.84, 16.68], [-6.03, -5.22, 17.47], [-6.03, -10.01, 17.74], [-4.02, -8.36, 18.85], [-4.02, -3.06, 19.02], [-6.03, -1.66, 20.23], [-6.03, -6.0, 21.22], [-8.04, -4.59, 22.43], [-4.02, -9.32, 22.6], [-6.03, -7.67, 23.71], [-6.03, -2.43, 23.98], [-4.02, -5.81, 24.77], [-8.04, -0.58, 25.04], [-6.03, -8.95, 26.15], [-6.03, -3.65, 26.32], [-8.04, -2.25, 27.53], [-4.02, -6.59, 28.52], [-5.95, -5.35, 29.74], [-5.91, -9.92, 29.58], [-3.81, -8.24, 31.18], [-4.07, -3.15, 31.16], [-5.93, -6.5, 32.16], [-7.12, -0.22, 32.62], [-5.11, -8.85, 35.26], [-3.42, -5.18, 33.78], [-5.2, -2.83, 35.2], [-2.01, -4.89, 6.55], [-4.02, -3.52, 7.75], [-8.05, -8.19, 7.96], [-10.06, -6.54, 9.09], [-2.02, -1.24, 9.4], [-8.05, -4.66, 10.11], [-4.03, -9.42, 10.42], [-10.06, -7.76, 11.54], [-2.01, -2.47, 11.72], [-4.02, -1.06, 12.93], [-8.04, -5.41, 13.92], [-2.01, -4.0, 15.12], [-10.05, -8.72, 15.3], [-8.04, -7.07, 16.41], [-8.04, -1.84, 16.68], [-10.05, -5.22, 17.47], [-10.05, -10.01, 17.74], [-8.04, -8.36, 18.85], [-8.04, -3.06, 19.02], [-2.01, -1.66, 20.23], [-10.05, -6.0, 21.22], [-4.02, -4.59, 22.43], [-8.04, -9.32, 22.6], [-10.05, -7.67, 23.71], [-2.01, -2.43, 23.98], [-8.04, -5.81, 24.77], [-4.02, -0.58, 25.04], [-10.05, -8.95, 26.15], [-2.01, -3.65, 26.32], [-4.02, -2.25, 27.53], [-8.04, -6.59, 28.52], [-2.25, -4.77, 30.0], [-5.89, -0.13, 30.27], [-7.79, -8.32, 30.54], [-8.25, -3.1, 31.29], [-9.92, -6.42, 32.1], [-2.15, -1.47, 31.79], [-9.55, -9.16, 34.57], [-8.74, -6.12, 35.5], [-1.74, -3.11, 34.63], [-6.18, -2.62, 49.6], [-7.32, -0.18, 48.95], [-7.66, -2.15, 48.62], [-4.37, -0.7, 48.37], [-4.84, -2.68, 48.37], [-1.39, -1.39, 47.85], [-10.1, -9.94, 47.33], [-6.5, -2.06, 47.09], [-7.05, -4.12, 46.79], [-3.88, -9.34, 46.45], [-4.74, -0.06, 45.71], [-5.54, -1.96, 45.32], [-6.07, -3.99, 44.96], [-10.57, -9.44, 44.86], [-7.16, -1.33, 44.36], [-7.77, -3.25, 43.87], [-4.24, -2.01, 43.75], [-0.71, -0.7, 43.36], [-9.58, -9.29, 43.0], [-6.47, -3.4, 42.28], [-11.33, -8.64, 41.93], [-7.79, -0.67, 41.53], [-8.25, -2.77, 41.38], [-4.9, -1.29, 40.89], [-5.43, -3.19, 40.56], [-9.96, -8.63, 40.34], [-6.53, -0.59, 39.82], [-7.18, -2.54, 39.55], [-4.29, -10.05, 38.84], [-1.02, -2.02, 38.41], [-5.43, -0.74, 38.13], [-5.97, -2.75, 37.78], [-2.58, -1.26, 37.48], [-11.14, -9.82, 37.08], [-7.69, -1.9, 37.02], [-4.23, -0.62, 36.58], [-10.2, -5.96, 49.6], [-3.3, -3.52, 48.95], [-3.64, -5.49, 48.62], [-8.4, -4.04, 48.37], [-8.86, -6.02, 48.37], [-5.41, -4.73, 47.85], [-2.06, -3.26, 47.33], [-2.47, -5.4, 47.09], [-3.02, -7.47, 46.79], [-3.88, -2.65, 46.45], [-8.76, -3.4, 45.71], [-9.56, -5.3, 45.32], [-10.09, -7.33, 44.96], [-2.53, -2.76, 44.86], [-3.14, -4.67, 44.36], [-3.75, -6.59, 43.87], [-8.26, -5.35, 43.75], [-4.73, -4.04, 43.36], [-1.54, -2.6, 43.0], [-10.49, -6.74, 42.28], [-3.29, -1.96, 41.93], [-3.76, -4.01, 41.54], [-4.23, -6.1, 41.4], [-8.91, -4.6, 40.89], [-9.43, -6.5, 40.57], [-1.91, -1.94, 40.31], [-2.5, -3.92, 39.83], [-3.14, -5.88, 39.58], [-4.29, -3.43, 38.83], [-4.96, -5.49, 38.48], [-9.41, -4.02, 38.13], [-9.87, -6.02, 37.83], [-6.54, -4.74, 37.57], [-3.13, -3.26, 37.09], [-3.6, -5.4, 36.95], [-8.13, -3.93, 36.6], [-6.18, -9.31, 49.6], [-7.32, -6.86, 48.95], [-7.66, -8.83, 48.62], [-4.37, -7.38, 48.37], [-4.84, -9.36, 48.37], [-9.43, -8.07, 47.85], [-6.08, -6.6, 47.33], [-6.5, -8.74, 47.09], [-3.02, -0.78, 46.79], [-7.9, -6.0, 46.45], [-4.74, -6.74, 45.71], [-5.54, -8.64, 45.32], [-2.05, -0.65, 44.96], [-6.55, -6.1, 44.86], [-7.16, -8.02, 44.36], [-7.77, -9.93, 43.87], [-4.24, -8.69, 43.75], [-8.75, -7.38, 43.36], [-5.56, -5.95, 43.0], [-2.45, -0.06, 42.28], [-7.31, -5.3, 41.93], [-7.81, -7.36, 41.57], [-8.26, -9.48, 41.39], [-4.87, -7.96, 40.93], [-5.43, -9.85, 40.57], [-5.92, -5.3, 40.33], [-6.48, -7.31, 39.91], [-7.19, -9.26, 39.61], [-8.27, -6.77, 38.92], [-9.07, -8.77, 38.5], [-5.4, -7.4, 38.18], [-5.96, -9.26, 37.86], [-10.54, -7.93, 37.48], [-7.14, -6.66, 37.28], [-7.71, -8.7, 37.1], [-3.13, -6.94, 35.79]], "largest_force_eV_per_A": 0.051}, "notes_on_the_results": {"warnings": ["The joined cell has rearranged, moving an atom of As in As₂Te₃ by 2.7 Å and an atom of Ti in Ti₄O₅ by 1.3 Å, and another search could end elsewhere.", "The crystals have begun to react or mix, and the values include that. These atoms have lost at least half of their shortest bonds to their own crystal, and are bonded to the other: 2 Te of As₂Te₃ (from As to Ti)."]}, "run_times": ["structure search with the learned potential PET-MAD and D3 (188 atoms): 495 s on 16 vCPUs (Intel Xeon).", "r²SCAN+rVV10 potentials and edges of a bulk crystal in our DFT code (10 atoms): 6 s on 16 vCPUs (AMD EPYC).", "HSE06 band edges of a bulk crystal in our DFT code (10 atoms): 19 s on 16 vCPUs (AMD EPYC).", "r²SCAN+rVV10 relaxation of a slab in our DFT code, 5 runs (80 to 188 atoms): 87 to 2,288 s each on 16 vCPUs (Intel Xeon).", "r²SCAN+rVV10 single point of a slab in our DFT code, 2 runs (188 atoms): 262 to 310 s each on 60 vCPUs (AMD EPYC, Intel Xeon).", "r²SCAN+rVV10 single point of a slab in our DFT code, 3 runs (80 to 108 atoms): 142 to 263 s each on 16 vCPUs (Intel Xeon)."]}